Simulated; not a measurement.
{"material": "R-3m CdCl₂(0001) on Ibam Ba₂ZnSb₂(110)", "family": "junctions of semiconductors and insulators", "design": {"substrate": "Ba2ZnSb2", "film": "CdCl2", "fit": 1}, "method": "One abrupt interface between two stoichiometric slabs in vacuum, at 0 K, with the film strained to the substrate. Indices are on the axes of each space group's standard setting. Each crystal was relaxed beforehand in r²SCAN+rVV10 in VASP. The learned potential PET-MAD ranked its faces and endings, and with D3 chose the arrangement, and but for magnetic metals and some other magnets set the film's thinning and inner displacements and each slab's far face, which DFT holds as they are. r²SCAN+rVV10 in our DFT code (PAW, 480 eV, dipole correction) relaxed up to 6 Å on each side of the interface, and the same atoms of each slab alone, for up to three pairs of endings. The values are those of the pair with the highest work of separation less the cost of its two cuts, which is the potential's less what the bare slabs gain in DFT. Band edges are those of the unstrained bulk crystals in HSE06, plus any spin–orbit shift from r²SCAN in VASP, lined up by the atoms' potentials in each slab's middle, and followed to the interface along any field there.", "check_against_measurements": {"summary": "The valence offsets were compared with published measurements on 103 pairs, whatever face was measured, and the conduction offsets on 40, many of them derived from measured gaps. They were 0.91 and 0.93 eV off (root mean square). Half of the valence offsets were within 0.38 eV, but 19 missed by over 1 eV, and the worst by 3.9 eV. Sorted afterwards, those with a face that is said to be made neutral by a partly filled plane, or with a warning of a field, did no better than predicting no change, and those with a gap of over 6 eV were about 1.2 eV off. The work and the dipole are unchecked. About a fifth of the library was added after this comparison: most of its magnets, ordered alloys and semimetals, every crystal of over 24 atoms, and those with Pr, Nd or a noble gas.", "properties": {"valence offset": {"bar": "missed, with a mean error in a change of 0.92 eV, against a bar of 0.35 and 1.76 for predicting no change", "least_change_taken_as_resolved": "0.95 eV"}, "conduction offset": {"bar": "missed, with a mean error in a change of 0.70 eV, against a bar of 0.35 and 1.42 for predicting no change", "least_change_taken_as_resolved": "0.95 eV"}}}, "known_limit": "Our DFT code often warns that a k-mesh, which is shifted off Γ, lacks the crystal's symmetry. For 107 bulk crystals with that warning, the HSE06 gaps were within 0.1 eV of VASP's. Its effect on the slabs is untested.", "warnings": ["Nothing tests how far the two crystals would react in time, or whether this interface could be grown. Other faces, endings or oxygen contents can give very different values."], "substrate": {"formula": "Ba2ZnSb2", "space_group": "Ibam", "lattice_lengths_A": [7.205, 14.174, 6.968], "face": "(110)", "cells_in_the_ending": 1, "outer_planes_before_relaxing": "Ba, Sb at 0.8 Å, Ba at 1.8 Å, Sb at 2.2 Å", "on_the_relaxed_bare_face": "each element's outermost atom lies at a depth of 0.0 Å for Ba, 0.5 Å for Sb and 2.6 Å for Zn", "hse06_gap_eV": 0.62, "r2scan_rvv10_gap_without_spin_orbit_coupling_eV": 0.56, "spin_orbit_coupling_included": true, "bare_ionisation_energy_eV": 2.6, "bare_electron_affinity_eV": 1.99}, "film": {"formula": "CdCl2", "space_group": "R-3m", "lattice_lengths_A": [3.84, 3.84, 17.376], "face": "(0001)", "cells_in_the_ending": 1, "outer_planes_before_relaxing": "Cl, Cd at 1.4 Å, Cl at 2.9 Å", "on_the_relaxed_bare_face": "each element's outermost atom lies at a depth of 0.0 Å for Cl and 1.4 Å for Cd", "note": "The lattice lengths are the unstrained crystal's, and the bare levels the strained film's.", "hse06_gap_eV": 4.86, "r2scan_rvv10_gap_without_spin_orbit_coupling_eV": 4.06, "spin_orbit_coupling_included": true, "bare_ionisation_energy_eV": 8.75, "bare_electron_affinity_eV": 3.89}, "fit": "8 cells of CdCl₂(0001) on 2 of Ba₂ZnSb₂(110), with [10-10] along [001], in 110.8 Å² and 176 atoms; the film is strained by +4.8% and +3.5% in the plane and −4.2% along its normal", "values": {"valence_offset_eV": -4.46, "conduction_offset_eV": -0.21, "work_of_separation_J_per_m2": 0.3, "shortest_distance_across_A": 3.21, "interface_dipole_eV": 1.69, "alignment": "staggered (type II), with the lower conduction edge in CdCl₂ and the higher valence edge in Ba₂ZnSb₂"}, "standard_errors": {}, "definitions": {"valence_offset_eV": "The film's valence edge less the substrate's.", "conduction_offset_eV": "The film's conduction edge less the substrate's.", "work_of_separation_J_per_m2": "The energy to part the interface into two relaxed slabs, with the film still strained.", "shortest_distance_across_A": "The shortest distance between an atom of the substrate and one of the film.", "interface_dipole_eV": "How far joining raises the film's levels against the substrate's, from where a common vacuum level puts them."}, "search": ["the learned potential PET-MAD, with D3's dispersion, relaxed 32 placings, and has a work of separation of 0.48 J/m² for this one", "Ba₂ZnSb₂ ends, before relaxing and in one cell of its face, in Ba, Sb at 0.8 Å, Ba at 1.8 Å, Sb at 2.2 Å", "CdCl₂ ends, before relaxing and in one cell of its face, in Cl, Cd at 1.4 Å, Cl at 2.9 Å"], "other_endings": [], "bonding": "shortest distance across 3.21 Å (Cl–Ba, the film's atom first); contacts within 1.17 times their covalent radii and 0.7 Å of both atoms' shortest: Cl–Ba 4.5 per nm² at 3.21–3.67 Å", "structure": {"cell_A": [[6.968, 0.0, 0.0], [0.0, 15.9, 0.0], [0.0, 0.0, 60.48]], "symbols": "Ba Sb Ba Sb Zn Zn Sb Ba Sb Ba Ba Sb Ba Sb Zn Zn Sb Ba Sb Ba Ba Sb Ba Sb Zn Zn Sb Ba Sb Ba Ba Sb Ba Sb Zn Zn Sb Ba Sb Ba Ba Sb Ba Sb Zn Zn Sb Ba Sb Ba Ba Sb Ba Sb Zn Zn Sb Ba Sb Ba Ba Sb Ba Sb Zn Zn Sb Ba Sb Ba Ba Sb Ba Sb Zn Zn Sb Ba Sb Ba Cl Cd Cl Cl Cd Cl Cl Cd Cl Cl Cd Cl Cl Cd Cl Cl Cd Cl Cl Cd Cl Cl Cd Cl Cl Cd Cl Cl Cd Cl Cl Cd Cl Cl Cd Cl Cl Cd Cl Cl Cd Cl Cl Cd Cl Cl Cd Cl Cl Cd Cl Cl Cd Cl Cl Cd Cl Cl Cd Cl Cl Cd Cl Cl Cd Cl Cl Cd Cl Cl Cd Cl Cl Cd Cl Cl Cd Cl Cl Cd Cl Cl Cd Cl Cl Cd Cl Cl Cd Cl Cl Cd Cl Cl Cd Cl", "substrate_atoms": 80, "positions_from_the_learned_potential_A": [[6.97, 1.15, 7.0], [3.48, 1.13, 7.56], [3.48, 4.51, 8.63], [6.97, 3.84, 8.97], [1.8, 1.83, 9.63], [5.16, 1.83, 9.63], [3.48, 7.71, 10.17], [6.97, 7.02, 10.53], [3.48, 2.56, 11.63], [6.97, 2.6, 12.35], [3.48, 5.77, 13.2], [6.97, 5.8, 13.96], [3.48, 1.28, 14.96], [6.97, 0.65, 15.38], [5.23, 6.53, 15.99], [1.74, 6.53, 15.99], [3.48, 4.46, 16.6], [0.0, 3.83, 17.02], [6.97, 7.25, 18.02], [3.48, 7.29, 18.77], [3.48, 2.51, 19.63], [6.97, 2.54, 20.38], [6.97, 5.96, 21.38], [3.48, 5.33, 21.8], [5.23, 3.26, 22.41], [1.74, 3.26, 22.41], [3.48, 1.2, 23.02], [0.0, 0.57, 23.44], [6.97, 3.99, 24.44], [3.48, 4.02, 25.2], [0.0, 7.19, 26.05], [3.45, 7.24, 26.73], [0.02, 2.77, 27.93], [3.51, 2.09, 28.22], [5.31, 0.02, 28.75], [1.74, 0.03, 28.78], [6.92, 5.97, 29.39], [3.44, 5.3, 29.87], [0.04, 0.66, 30.76], [3.58, 0.67, 31.53], [3.48, 9.1, 7.0], [6.97, 9.08, 7.56], [6.97, 12.46, 8.63], [3.48, 11.79, 8.97], [5.28, 9.78, 9.63], [1.68, 9.78, 9.63], [6.97, 15.66, 10.17], [3.48, 14.97, 10.53], [6.97, 10.51, 11.63], [3.48, 10.55, 12.35], [0.0, 13.72, 13.2], [3.48, 13.75, 13.96], [6.97, 9.23, 14.96], [3.48, 8.6, 15.38], [1.74, 14.48, 15.99], [5.23, 14.48, 15.99], [6.97, 12.41, 16.6], [3.48, 11.78, 17.02], [3.48, 15.2, 18.02], [6.97, 15.24, 18.77], [0.0, 10.46, 19.63], [3.48, 10.49, 20.38], [3.48, 13.91, 21.38], [6.97, 13.28, 21.8], [1.74, 11.21, 22.41], [5.23, 11.21, 22.41], [6.97, 9.15, 23.02], [3.48, 8.52, 23.44], [3.48, 11.94, 24.44], [6.97, 11.97, 25.2], [3.48, 15.14, 26.05], [0.03, 15.19, 26.73], [3.46, 10.72, 27.94], [6.93, 10.04, 28.23], [1.74, 7.98, 28.78], [5.14, 7.97, 28.76], [3.52, 13.92, 29.39], [0.04, 13.25, 29.86], [3.43, 8.6, 30.78], [6.85, 8.61, 31.54], [0.5, 2.97, 53.48], [2.83, 2.97, 52.12], [1.67, 0.98, 50.76], [2.85, 2.97, 47.86], [1.69, 0.98, 46.51], [0.53, 2.97, 45.15], [1.69, 0.98, 42.31], [0.53, 2.97, 40.95], [2.85, 2.97, 39.6], [0.51, 2.99, 36.73], [6.31, 0.99, 35.42], [1.78, 1.0, 34.18], [0.5, 6.95, 53.48], [2.83, 6.95, 52.12], [1.67, 4.96, 50.76], [2.85, 6.94, 47.86], [1.69, 4.96, 46.51], [0.53, 6.94, 45.15], [1.69, 4.96, 42.31], [0.53, 6.94, 40.95], [2.85, 6.94, 39.6], [0.63, 6.87, 36.82], [6.41, 4.96, 35.41], [1.78, 4.97, 34.0], [3.98, 4.96, 53.48], [6.31, 4.96, 52.12], [5.15, 2.97, 50.76], [6.34, 4.96, 47.86], [5.18, 2.97, 46.51], [4.02, 4.96, 45.15], [5.18, 2.97, 42.31], [4.01, 4.96, 40.95], [6.34, 4.96, 39.6], [4.1, 4.98, 36.75], [2.89, 3.0, 35.6], [5.11, 2.93, 34.01], [0.5, 10.92, 53.48], [2.83, 10.92, 52.12], [1.67, 8.93, 50.76], [2.85, 10.92, 47.86], [1.69, 8.93, 46.51], [0.53, 10.92, 45.15], [1.69, 8.93, 42.31], [0.53, 10.92, 40.95], [2.85, 10.92, 39.6], [0.62, 11.0, 36.83], [6.38, 8.93, 35.84], [1.63, 8.94, 34.2], [3.98, 8.93, 53.48], [6.31, 8.93, 52.12], [5.15, 6.95, 50.76], [6.34, 8.93, 47.86], [5.18, 6.94, 46.51], [4.02, 8.93, 45.15], [5.18, 6.94, 42.31], [4.01, 8.93, 40.95], [6.34, 8.93, 39.6], [3.99, 8.93, 36.76], [2.91, 6.91, 35.43], [5.32, 6.96, 34.1], [0.5, 14.9, 53.48], [2.83, 14.9, 52.12], [1.67, 12.91, 50.76], [2.85, 14.89, 47.86], [1.69, 12.91, 46.51], [0.53, 14.89, 45.15], [1.69, 12.91, 42.31], [0.53, 14.89, 40.95], [2.85, 14.89, 39.6], [0.48, 14.89, 36.74], [6.37, 12.88, 35.43], [1.69, 12.93, 34.02], [3.98, 12.91, 53.48], [6.31, 12.91, 52.12], [5.15, 10.92, 50.76], [6.34, 12.91, 47.86], [5.18, 10.92, 46.51], [4.02, 12.91, 45.15], [5.18, 10.92, 42.31], [4.01, 12.91, 40.95], [6.34, 12.91, 39.6], [4.07, 12.87, 36.76], [2.9, 10.96, 35.4], [5.28, 10.87, 34.07], [3.98, 0.98, 53.48], [6.31, 0.98, 52.12], [5.15, 14.9, 50.76], [6.34, 0.98, 47.86], [5.18, 14.89, 46.51], [4.02, 0.98, 45.15], [5.18, 14.89, 42.31], [4.01, 0.98, 40.95], [6.34, 0.98, 39.6], [4.08, 1.0, 36.83], [2.85, 14.88, 35.65], [5.07, 14.9, 34.07]], "relaxed_positions_A": [[6.97, 1.15, 7.0], [3.48, 1.13, 7.56], [3.48, 4.51, 8.63], [6.97, 3.84, 8.97], [1.8, 1.83, 9.63], [5.16, 1.83, 9.63], [3.48, 7.71, 10.17], [6.97, 7.02, 10.53], [3.48, 2.56, 11.63], [6.97, 2.6, 12.35], [3.48, 5.77, 13.2], [6.97, 5.8, 13.96], [3.48, 1.28, 14.96], [6.97, 0.65, 15.38], [5.23, 6.53, 15.99], [1.74, 6.53, 15.99], [3.48, 4.46, 16.6], [0.0, 3.83, 17.02], [6.97, 7.25, 18.02], [3.48, 7.29, 18.77], [3.48, 2.51, 19.63], [6.97, 2.54, 20.38], [6.97, 5.96, 21.38], [3.48, 5.33, 21.8], [5.23, 3.26, 22.41], [1.74, 3.26, 22.41], [3.48, 1.2, 23.02], [0.0, 0.57, 23.44], [6.97, 3.99, 24.44], [3.48, 4.02, 25.2], [0.0, 7.19, 26.05], [3.45, 7.22, 26.77], [0.02, 2.74, 27.88], [3.51, 2.11, 28.25], [5.29, 0.01, 28.78], [1.76, 0.02, 28.8], [6.92, 5.94, 29.42], [3.43, 5.32, 29.88], [0.04, 0.74, 30.78], [3.58, 0.7, 31.49], [3.48, 9.1, 7.0], [6.97, 9.08, 7.56], [6.97, 12.46, 8.63], [3.48, 11.79, 8.97], [5.28, 9.78, 9.63], [1.68, 9.78, 9.63], [6.97, 15.66, 10.17], [3.48, 14.97, 10.53], [6.97, 10.51, 11.63], [3.48, 10.55, 12.35], [0.0, 13.72, 13.2], [3.48, 13.75, 13.96], [6.97, 9.23, 14.96], [3.48, 8.6, 15.38], [1.74, 14.48, 15.99], [5.23, 14.48, 15.99], [6.97, 12.41, 16.6], [3.48, 11.78, 17.02], [3.48, 15.2, 18.02], [6.97, 15.24, 18.77], [0.0, 10.46, 19.63], [3.48, 10.49, 20.38], [3.48, 13.91, 21.38], [6.97, 13.28, 21.8], [1.74, 11.21, 22.41], [5.23, 11.21, 22.41], [6.97, 9.15, 23.02], [3.48, 8.52, 23.44], [3.48, 11.94, 24.44], [6.97, 11.97, 25.2], [3.48, 15.14, 26.05], [0.03, 15.17, 26.77], [3.46, 10.69, 27.89], [6.93, 10.05, 28.25], [1.72, 7.97, 28.81], [5.15, 7.95, 28.78], [3.52, 13.89, 29.41], [0.04, 13.27, 29.86], [3.42, 8.68, 30.78], [6.85, 8.65, 31.49], [0.52, 2.97, 53.52], [2.85, 2.97, 52.16], [1.69, 0.98, 50.81], [2.87, 2.97, 47.91], [1.71, 0.98, 46.55], [0.55, 2.97, 45.19], [1.71, 0.98, 42.36], [0.55, 2.97, 41.0], [2.88, 2.97, 39.64], [0.5, 2.97, 36.72], [6.32, 0.98, 35.33], [1.8, 0.99, 34.16], [0.52, 6.95, 53.52], [2.85, 6.95, 52.16], [1.69, 4.96, 50.81], [2.87, 6.94, 47.91], [1.71, 4.96, 46.55], [0.55, 6.94, 45.19], [1.71, 4.96, 42.36], [0.55, 6.94, 41.0], [2.88, 6.94, 39.64], [0.64, 6.86, 36.81], [6.42, 4.95, 35.34], [1.79, 4.94, 33.98], [4.0, 4.96, 53.52], [6.33, 4.96, 52.16], [5.17, 2.97, 50.81], [6.36, 4.96, 47.91], [5.2, 2.97, 46.55], [4.04, 4.95, 45.19], [5.2, 2.97, 42.36], [4.04, 4.96, 41.0], [6.36, 4.95, 39.64], [4.11, 4.98, 36.76], [2.9, 3.0, 35.56], [5.11, 2.94, 33.96], [0.52, 10.92, 53.52], [2.85, 10.92, 52.16], [1.69, 8.93, 50.81], [2.87, 10.92, 47.91], [1.71, 8.93, 46.55], [0.55, 10.92, 45.19], [1.71, 8.93, 42.36], [0.55, 10.92, 41.0], [2.88, 10.92, 39.64], [0.62, 10.99, 36.84], [6.39, 8.93, 35.75], [1.63, 8.94, 34.17], [4.0, 8.93, 53.52], [6.33, 8.93, 52.16], [5.17, 6.94, 50.81], [6.36, 8.93, 47.91], [5.2, 6.94, 46.55], [4.04, 8.93, 45.19], [5.2, 6.94, 42.36], [4.04, 8.93, 41.0], [6.36, 8.93, 39.64], [3.99, 8.93, 36.77], [2.92, 6.91, 35.37], [5.32, 6.97, 34.05], [0.52, 14.9, 53.52], [2.85, 14.9, 52.16], [1.69, 12.91, 50.81], [2.87, 14.89, 47.91], [1.71, 12.9, 46.55], [0.55, 14.89, 45.19], [1.71, 12.91, 42.36], [0.55, 14.89, 41.0], [2.88, 14.89, 39.64], [0.49, 14.9, 36.74], [6.39, 12.88, 35.4], [1.72, 12.92, 34.01], [4.0, 12.91, 53.52], [6.33, 12.91, 52.16], [5.17, 10.92, 50.81], [6.36, 12.91, 47.91], [5.2, 10.92, 46.55], [4.04, 12.9, 45.19], [5.2, 10.92, 42.36], [4.04, 12.9, 41.0], [6.36, 12.9, 39.64], [4.08, 12.86, 36.78], [2.91, 10.96, 35.36], [5.31, 10.86, 34.04], [4.0, 0.98, 53.52], [6.33, 0.98, 52.16], [5.17, 14.89, 50.81], [6.36, 0.98, 47.91], [5.2, 14.89, 46.55], [4.04, 0.98, 45.19], [5.2, 14.89, 42.36], [4.04, 0.98, 41.0], [6.36, 0.98, 39.64], [4.1, 0.99, 36.83], [2.87, 14.87, 35.6], [5.09, 14.88, 34.03]], "largest_force_eV_per_A": 0.023}, "run_times": ["structure search with the learned potential PET-MAD and D3 (176 atoms): 158 s on 16 vCPUs (AMD EPYC).", "r²SCAN+rVV10 potentials and edges of a bulk crystal in our DFT code, 2 runs (3 to 10 atoms): 5 to 10 s each on 16 vCPUs (AMD EPYC).", "HSE06 band edges of a bulk crystal in our DFT code, 2 runs (3 to 10 atoms): 5 to 20 s each on 16 vCPUs (AMD EPYC).", "r²SCAN+rVV10 relaxation of a slab in our DFT code, 3 runs (80 to 176 atoms): 67 to 1,033 s each on 16 vCPUs (Intel Xeon).", "r²SCAN+rVV10 single point of a slab in our DFT code, 3 runs (80 to 176 atoms): 108 to 447 s each on 16 vCPUs (Intel Xeon)."]}